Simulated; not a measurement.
{"property": "how strain changes a point defect's energies", "host": "crystalline InGaZnO4 with Ga and Zn ordered", "formula": "InGaZnO4", "defect": "N on a site of O paired with N on a site of O", "symbol": "N_O–N_O", "method": "Plane-wave PAW DFT, in a supercell of 168 sites with one k-point away from Γ, Gaussian smearing of 0.01 eV and no symmetry, at 0 K and without vibrations, dispersion or spin–orbit coupling. Each charge starts from its own lowest site, structure and spin, which a search of many sites, rebonded shapes and random moves had found in r²SCAN and HSE06, without strain and with an older build. HSE06 relaxed the atoms to 0.005 eV/Å without strain, and to 0.01 at each strain of the series. DD-r²SCAN and r²SCAN each moved the atoms again, without strain. Each method has its own lattice and elastic constants, and its cutoff's middle is 510 eV in HSE06, 570 eV in DD-r²SCAN and 570 eV in r²SCAN. DD-r²SCAN is a dielectric-dependent global hybrid on r²SCAN, whose 24.7% of exact exchange is the inverse of r²SCAN's optical permittivity. Each relaxed cell was searched for lower electronic states, with an open shell's net spin held. A strained one starts from the unstrained structure and magnetic order, so another form may come lower under strain. Dipoles come from the stress less the perfect supercell's, averaged over the defect's own symmetry. Charged formation energies have Kumagai and Oba's correction, with r²SCAN's static permittivity and its slope in the strain. Their dipoles take the band edge's own slope, in place of the program's estimated offset.", "known_error": "Against measurements, and as a share of their mean size, HSE06 missed the volumes of 12 dopants in Si, Ge, GaAs and diamond by 20% on average, the pressure shifts of 16 levels in Si, Ge, GaAs and InP by 19%, and the traceless dipoles of 6 defects in Si and diamond by 26%, with every clear sign right. Most of those levels' shifts are largely the band's own. No other host was checked, and so no oxide or nitride.", "definitions": "Strain and stress are positive in tension. The conventional cell's a lies along x and its b in the plane of x and y, and tensors are listed as xx, yy, zz, yz, xz and xy. The elastic dipole is minus the formation energy's slope in the strain, with the atoms' chemical potentials fixed. The relaxation volume is that energy's slope in the pressure, where 1 Å³ is 6.24 meV/GPa. It's the crystal's change of volume at a fixed number of sites. An atom's listed neighbours are only its nearest, and may leave out bonds that are over about a tenth longer. A charged defect's values depend on where its electrons go, and have the Fermi level tied to the valence band's top unless they name the conduction band. Where a strain splits either edge, dipoles and slopes take its mean, while the series takes the highest valence state and the lowest conduction one. Under biaxial strain the crystal is a film on the named plane with a free face, and under uniaxial stress a bar along the named direction with free sides, both by linear elasticity. The values hold only for the printed form and its copies under the host's symmetry. Any form on an unlike site or along an unlike bond wasn't strained, though it can lie close in energy and have slopes of the other sign.", "notes": ["At the charge +2: Another spin lay close in the search, so the spin is uncertain.", "At the charge -2: In the search this pair lay above its separated parts at every Fermi level, so it isn't bound, and would last only while they can't move.", "By the search it can also take the charge +3 and +4, at which it wasn't strained.", "All the methods share a supercell and k-point that needn't have the host's symmetry. Where an unpaired electron has nearly equal orbitals to choose from, that can pick one or turn the dipole."], "host_crystal": {"space_group": "P2/m", "a_b_c_Å": {"HSE06": [5.751, 3.292, 8.862], "DD-r²SCAN": [5.718, 3.272, 8.774], "r²SCAN": [5.758, 3.296, 8.828]}, "β_in_HSE06_degrees": 103.1, "volume_per_atom_Å3": {"HSE06": 11.67, "DD-r²SCAN": 11.42, "r²SCAN": 11.65}, "bulk_modulus_GPa": {"HSE06": 171, "DD-r²SCAN": 189, "r²SCAN": 176}, "elastic_constants_in_HSE06_GPa": {"C11": 278, "C12": 146, "C13": 133, "C15": 8, "C22": 283, "C23": 132, "C25": -10, "C33": 206, "C35": 2, "C44": 73, "C46": -11, "C55": 71, "C66": 66}, "band_gap_eV": {"HSE06": 3.03, "DD-r²SCAN": 4.2, "r²SCAN": 1.79}, "gap_under_pressure_meV_per_GPa": {"HSE06": 23.1, "DD-r²SCAN": 23.0, "r²SCAN": 19.7}, "dipole_to_add_per_unit_charge_for_the_conduction_band_in_HSE06_eV": [6.1, 8.3, 1.0, 0.0, 0.0, 0.0]}, "states": [{"charge": 2, "net_spin_μB": 2, "structure_in_HSE06": {"point_group_within_0.04_Å": "1", "in_words": "One N has 1 N at 1.28 Å, 1 Ga at 2.01 Å and 1 Zn at 2.09 Å, and lies 0.63 Å from a site of O, which in the perfect crystal has 4 neighbours at a mean 2.00 Å. One N lies between the sites, with 1 N at 1.28 Å, 1 Zn at 2.02 Å and 1 In at 2.22 Å. A site of O, which in the perfect crystal has 4 neighbours at a mean 2.12 Å, is empty, with 3 In at 2.33 to 2.37 Å and 1 Zn at 2.37 Å from its middle. The host's other largest moves are Zn by 0.48 Å. The largest moments, in μB, are 0.87 on N and 0.62 on N.", "nearest_atoms_Å": ["N -0.47 -0.73 0.91", "N -0.04 -0.04 -0.07", "Ga -2.46 -0.85 1.10", "Zn 0.63 1.04 1.50", "Zn 0.50 -2.58 1.06", "In -0.54 -1.02 -2.01", "In 2.54 0.75 -2.00", "In -0.56 2.54 -2.00"]}, "Bader_charges_and_volumes_in_HSE06": "N -0.74 e and 11.5 Å³; N -0.58 e and 12.9 Å³; the perfect host's Ga +1.99 e and 8.0 Å³; the perfect host's In +1.98 e and 11.6 Å³; the perfect host's O -1.33 e and 13.1 Å³; the perfect host's Zn +1.35 e and 9.8 Å³", "elastic_dipole_eV": {"HSE06": [12.5, 8.3, 18.0, 4.5, 2.2, 0.0], "DD-r²SCAN": [12.6, 8.5, 18.4, 5.2, 2.5, -0.1], "r²SCAN": [12.2, 8.6, 18.1, 4.9, 1.9, 0.0]}, "relaxation_volume_Å3": {"HSE06": 13.4, "DD-r²SCAN": 12.2, "r²SCAN": 12.8}, "relaxation_volume_with_the_Fermi_level_at_the_conduction_band_Å3": {"HSE06": 20.8, "DD-r²SCAN": 19.6, "r²SCAN": 19.1}, "slopes_of_the_formation_energy": {"meV_per_%_of_biaxial_strain": {"(0 0 1)": {"HSE06": 22, "DD-r²SCAN": 14, "r²SCAN": 13}}, "meV_per_%_of_strain_under_uniaxial_stress": {"[1 0 0]": {"HSE06": -16, "DD-r²SCAN": -18, "r²SCAN": -16}}}}, {"charge": 1, "net_spin_μB": 1, "structure_in_HSE06": {"point_group_within_0.04_Å": "2/m", "in_words": "One N has 1 N at 1.39 Å and 1 Ga at 1.86 Å, and lies 0.68 Å from a site of O, which in the perfect crystal has 4 neighbours at a mean 2.00 Å. A second has the same distances. The host's other largest moves are Ga by 0.50 Å and Ga by 0.50 Å. The largest moments, in μB, are 0.37 on N and 0.37 on N.", "nearest_atoms_Å": ["N 0.31 0.00 -0.62", "N -0.31 0.00 0.62", "Ga -1.25 0.00 -1.63", "Ga 1.25 0.00 1.63"]}, "Bader_charges_and_volumes_in_HSE06": "N -0.90 e and 12.0 Å³; N -0.90 e and 12.0 Å³", "elastic_dipole_eV": {"HSE06": [6.5, -5.7, 9.4, 0.0, 8.8, 0.0], "DD-r²SCAN": [6.1, -5.8, 10.3, 0.0, 9.0, 0.0], "r²SCAN": [5.5, -5.9, 9.9, 0.0, 8.3, 0.0]}, "relaxation_volume_Å3": {"HSE06": 4.7, "DD-r²SCAN": 4.3, "r²SCAN": 4.1}, "relaxation_volume_with_the_Fermi_level_at_the_conduction_band_Å3": {"HSE06": 8.4, "DD-r²SCAN": 8.0, "r²SCAN": 7.3}, "slopes_of_the_formation_energy": {"meV_per_%_of_biaxial_strain": {"(0 0 1)": {"HSE06": 106, "DD-r²SCAN": 117, "r²SCAN": 120}}, "meV_per_%_of_strain_under_uniaxial_stress": {"[1 0 0]": {"HSE06": -29, "DD-r²SCAN": -28, "r²SCAN": -23}}}}, {"charge": -1, "net_spin_μB": 1, "structure_in_HSE06": {"point_group_within_0.04_Å": "1", "in_words": "One N has 2 Ga at 1.91 to 1.94 Å and 1 Zn at 1.98 Å, and lies on a site of O, which in the perfect crystal has 4 neighbours at a mean 2.04 Å. One N has 2 Ga at 1.86 to 1.87 Å and 2 Zn at 1.94 to 2.08 Å, and lies on a site of O, which in the perfect crystal has 4 neighbours at a mean 2.04 Å. The largest moments, in μB, are 0.74 on N.", "nearest_atoms_Å": ["N 0.01 -1.66 -0.10", "N -0.01 1.66 0.10", "Ga 0.89 3.24 -0.29", "Ga 0.89 0.06 -0.26", "Ga 0.93 -3.32 -0.25", "Zn -1.90 1.62 -0.32", "Zn -1.96 -1.64 -0.30", "Zn -0.08 1.63 2.18"]}, "Bader_charges_and_volumes_in_HSE06": "N -1.21 e and 14.1 Å³; N -1.63 e and 14.1 Å³", "elastic_dipole_eV": {"HSE06": [4.3, 6.1, 2.9, -0.1, 0.2, 0.0], "DD-r²SCAN": [4.5, 6.5, 3.3, -0.1, 0.3, 0.1], "r²SCAN": [3.2, 4.9, 1.2, -0.1, 0.5, 0.0]}, "relaxation_volume_Å3": {"HSE06": 3.7, "DD-r²SCAN": 3.7, "r²SCAN": 2.5}, "relaxation_volume_with_the_Fermi_level_at_the_conduction_band_Å3": {"HSE06": 0.1, "DD-r²SCAN": 0.1, "r²SCAN": -0.7}, "slopes_of_the_formation_energy": {"meV_per_%_of_biaxial_strain": {"(0 0 1)": {"HSE06": -66, "DD-r²SCAN": -70, "r²SCAN": -67}}, "meV_per_%_of_strain_under_uniaxial_stress": {"[1 0 0]": {"HSE06": -10, "DD-r²SCAN": -9, "r²SCAN": -10}}}}, {"charge": -2, "net_spin_μB": 0, "structure_in_HSE06": {"point_group_within_0.1_Å": "m", "in_words": "One N has 2 Ga at 1.87 to 1.88 Å and 2 Zn at 1.95 to 2.06 Å, and lies 0.16 Å from a site of O, which in the perfect crystal has 4 neighbours at a mean 2.04 Å. One N has 2 Ga at 1.87 to 1.88 Å and 2 Zn at 1.95 to 2.05 Å, and lies 0.17 Å from a site of O, which in the perfect crystal has 4 neighbours at a mean 2.04 Å. The host's other largest moves are O by 0.62 Å and In by 0.36 Å.", "nearest_atoms_Å": ["N 0.00 -1.62 -0.01", "N 0.00 1.62 0.01", "Ga 0.88 3.23 -0.36", "Ga 0.88 -3.23 -0.36", "Ga 0.82 0.00 -0.48", "Zn -1.90 1.62 -0.42", "Zn -1.91 -1.62 -0.42", "Zn -0.08 1.64 2.06", "Zn -0.08 -1.64 2.05", "O 0.99 0.00 2.43", "In 0.87 0.00 4.84"]}, "Bader_charges_and_volumes_in_HSE06": "N -1.64 e and 14.3 Å³; N -1.64 e and 14.2 Å³", "elastic_dipole_eV": {"HSE06": [6.3, 7.1, -1.2, 0.0, 1.3, 0.0], "DD-r²SCAN": [6.5, 7.4, -1.2, 0.0, 1.6, 0.0], "r²SCAN": [5.0, 5.6, -2.4, 0.0, 2.0, 0.0]}, "relaxation_volume_Å3": {"HSE06": 2.4, "DD-r²SCAN": 2.5, "r²SCAN": 1.5}, "relaxation_volume_with_the_Fermi_level_at_the_conduction_band_Å3": {"HSE06": -5.0, "DD-r²SCAN": -4.9, "r²SCAN": -4.8}, "slopes_of_the_formation_energy": {"meV_per_%_of_biaxial_strain": {"(0 0 1)": {"HSE06": -151, "DD-r²SCAN": -155, "r²SCAN": -138}}, "meV_per_%_of_strain_under_uniaxial_stress": {"[1 0 0]": {"HSE06": -45, "DD-r²SCAN": -42, "r²SCAN": -38}}}}], "levels": [{"transition": "(+2/+1)", "notes": ["These charges' lowest forms are different centres, on unlike sites, along unlike axes or with their parts exchanged. So this level and its shifts hold only if the defect can move from one to the other."], "above_the_valence_band_eV": {"HSE06": 2.06, "DD-r²SCAN": 2.58, "r²SCAN": 1.02}, "growth_of_its_distance_from_the_valence_band_meV_per_GPa": {"HSE06": -54, "DD-r²SCAN": -49, "r²SCAN": -54}, "growth_of_its_distance_from_the_conduction_band_meV_per_GPa": {"HSE06": 77, "DD-r²SCAN": 72, "r²SCAN": 74}}, {"transition": "(+1/-1)", "notes": ["These charges' lowest forms are different centres, on unlike sites, along unlike axes or with their parts exchanged. So this level and its shifts hold only if the defect can move from one to the other."], "above_the_valence_band_eV": {"HSE06": 2.19, "DD-r²SCAN": 2.64, "r²SCAN": 1.15}, "growth_of_its_distance_from_the_valence_band_meV_per_GPa": {"HSE06": -3, "DD-r²SCAN": -2, "r²SCAN": -5}, "growth_of_its_distance_from_the_conduction_band_meV_per_GPa": {"HSE06": 26, "DD-r²SCAN": 25, "r²SCAN": 25}}, {"transition": "(-1/-2)", "above_the_valence_band_eV": {"HSE06": 2.35, "DD-r²SCAN": 3.04, "r²SCAN": 1.48}, "growth_of_its_distance_from_the_valence_band_meV_per_GPa": {"HSE06": -8, "DD-r²SCAN": -8, "r²SCAN": -6}, "growth_of_its_distance_from_the_conduction_band_meV_per_GPa": {"HSE06": 31, "DD-r²SCAN": 31, "r²SCAN": 26}}], "agreement_of_the_methods": "Each of the defect's volumes and slopes has 3 methods. Of the 22 that aren't close to zero, they differ on the sign of 1 (the volume of the charge -1 at the conduction band), and their range is a median 13% of the largest size. They agree on the order of the charges' volumes.", "series_in_HSE06": {"hydrostatic_pressure": {"volume_change_%": [-1.5, 0.0, 1.5], "pressure_GPa": [2.68, 0.0, -2.45], "band_gap_eV": [3.092, 3.032, 2.974], "charge_+2": {"change_in_formation_energy_meV": [211, 0, -220], "the_same_at_the_conduction_band_meV": [330, 0, -337], "mean_distance_from_N_to_its_1_nearest_N_Å": [1.28, 1.28, 1.28]}, "charge_+1": {"change_in_formation_energy_meV": [72, 0, -76], "the_same_at_the_conduction_band_meV": [132, 0, -134], "mean_distance_from_N_to_its_1_nearest_N_Å": [1.387, 1.387, 1.387]}, "charge_-1": {"change_in_formation_energy_meV": [57, 0, -62], "mean_distance_from_N_to_its_2_nearest_Ga_Å": [1.885, 1.893, 1.901]}, "charge_-2": {"change_in_formation_energy_meV": [34, 0, -40], "mean_distance_from_N_to_its_2_nearest_Ga_Å": [1.865, 1.875, 1.883]}, "(+2/+1)_between_different_centres_above_the_valence_band_eV": [1.925, 2.064, 2.208], "(+1/-1)_between_different_centres_above_the_valence_band_eV": [2.178, 2.185, 2.193], "notes": ["At +1.5%, the two levels of the charge +1 are in reverse order, so these forms give it no stable range there, though another of its centres might."], "(-1/-2)_above_the_valence_band_eV": [2.331, 2.354, 2.376]}, "biaxial_strain_on_(0 0 1)": {"strain_%": [-2.0, -1.0, 0.0, 1.0, 2.0], "stress_GPa": [-5.47, -2.64, 0.0, 2.47, 4.77], "volume_change_per_unit_strain": 0.71, "band_gap_eV": [3.303, 3.166, 3.032, 2.904, 2.783], "rise_of_the_valence_top_beyond_its_mean_slope_meV": [0, 0, 0, -1, -5], "charge_+2": {"change_in_formation_energy_meV": [-96, -35, 0, 8, -11], "the_same_at_the_conduction_band_meV": [445, 232, 0, -248, -510], "mean_distance_from_N_to_its_1_nearest_N_Å": [1.282, 1.282, 1.28, 1.277, 1.274]}, "charge_+1": {"change_in_formation_energy_meV": [-207, -103, 0, 103, 205], "the_same_at_the_conduction_band_meV": [64, 31, 0, -26, -45], "mean_distance_from_N_to_its_1_nearest_N_Å": [1.383, 1.385, 1.387, 1.39, 1.393]}, "charge_-1": {"change_in_formation_energy_meV": [160, 74, 0, -63, -117], "mean_distance_from_N_to_its_2_nearest_Ga_Å": [1.873, 1.883, 1.893, 1.905, 1.916]}, "charge_-2": {"change_in_formation_energy_meV": [304, 154, 0, -159, -316], "mean_distance_from_N_to_its_2_nearest_Ga_Å": [1.856, 1.865, 1.875, 1.883, 1.894]}, "(+2/+1)_between_different_centres_above_the_valence_band_eV": [1.953, 1.996, 2.064, 2.158, 2.28], "(+1/-1)_between_different_centres_above_the_valence_band_eV": [2.369, 2.274, 2.185, 2.103, 2.025], "notes": ["At +1% and +2%, the two levels of the charge +1 are in reverse order, so these forms give it no stable range there, though another of its centres might."], "(-1/-2)_above_the_valence_band_eV": [2.498, 2.434, 2.354, 2.258, 2.155]}, "uniaxial_stress_along_[1 0 0]": {"strain_%": [-1.0, 0.0, 1.0], "stress_GPa": [-1.73, 0.0, 1.7], "volume_change_per_unit_strain": 0.24, "band_gap_eV": [3.063, 3.032, 3.002], "charge_+2": {"change_in_formation_energy_meV": [11, 0, -20], "the_same_at_the_conduction_band_meV": [72, 0, -81], "mean_distance_from_N_to_its_1_nearest_N_Å": [1.281, 1.28, 1.279]}, "charge_+1": {"change_in_formation_energy_meV": [28, 0, -31], "the_same_at_the_conduction_band_meV": [59, 0, -62], "mean_distance_from_N_to_its_1_nearest_N_Å": [1.388, 1.387, 1.387]}, "charge_-1": {"change_in_formation_energy_meV": [12, 0, -10], "mean_distance_from_N_to_its_2_nearest_Ga_Å": [1.89, 1.893, 1.896]}, "charge_-2": {"change_in_formation_energy_meV": [47, 0, -48], "mean_distance_from_N_to_its_2_nearest_Ga_Å": [1.873, 1.875, 1.877]}, "(+2/+1)_between_different_centres_above_the_valence_band_eV": [2.081, 2.064, 2.053], "(+1/-1)_between_different_centres_above_the_valence_band_eV": [2.177, 2.185, 2.196], "(-1/-2)_above_the_valence_band_eV": [2.388, 2.354, 2.315]}}, "run_times": ["HSE06 relaxation and search for lower states of the perfect supercell, in the DFT code (168 atoms): 39 s on one H100.", "HSE06 relaxation and search for lower states, in the DFT code, 4 runs (168 atoms): 33 to 35 s each on one H200.", "HSE06 relaxations and searches for lower states under strain of the perfect supercell, in the DFT code, 3 runs (168 atoms): 62 to 110 s each on one H200.", "HSE06 relaxations and searches for lower states under strain, in the DFT code, 4 runs (168 atoms): 190 to 215 s each on one H200.", "DD-r²SCAN relaxation and search for lower states of the perfect supercell, in the DFT code (168 atoms): 48 s on one H200.", "DD-r²SCAN relaxation and search for lower states, in the DFT code, 4 runs (168 atoms): 44 to 49 s each on one H200.", "r²SCAN relaxation and search for lower states of the perfect supercell, in the DFT code (168 atoms): 88 s on 16 vCPUs (AMD EPYC).", "r²SCAN relaxation and search for lower states, in the DFT code, 4 runs (168 atoms): 98 to 207 s each on 16 vCPUs (AMD EPYC)."]}